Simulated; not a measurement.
{"material": "Fd-3m La₂Hf₂O₇(110) on Pnnm PtO₂(010)", "family": "junctions of semiconductors and insulators", "design": {"substrate": "PtO2", "film": "La2Hf2O7", "fit": 1}, "method": "One abrupt interface between two stoichiometric slabs in vacuum, at 0 K, with the film strained to the substrate. Indices are on the axes of each space group's standard setting. Each crystal was relaxed beforehand in r²SCAN+rVV10 in VASP. The learned potential PET-MAD ranked its faces and endings, and with D3 chose the arrangement, and but for magnetic metals and some other magnets set the film's thinning and inner displacements and each slab's far face, which DFT holds as they are. r²SCAN+rVV10 in our DFT code (PAW, 480 eV, dipole correction) relaxed up to 6 Å on each side of the interface, and the same atoms of each slab alone, for up to three pairs of endings. The values are those of the pair with the highest work of separation less the cost of its two cuts, which is the potential's less what the bare slabs gain in DFT. Band edges are those of the unstrained bulk crystals in HSE06, plus any spin–orbit shift from r²SCAN in VASP, lined up by the atoms' potentials in each slab's middle, and followed to the interface along any field there.", "check_against_measurements": {"summary": "The valence offsets were compared with published measurements on 103 pairs, whatever face was measured, and the conduction offsets on 40, many of them derived from measured gaps. They were 0.91 and 0.93 eV off (root mean square). Half of the valence offsets were within 0.38 eV, but 19 missed by over 1 eV, and the worst by 3.9 eV. Sorted afterwards, those with a face that is said to be made neutral by a partly filled plane, or with a warning of a field, did no better than predicting no change, and those with a gap of over 6 eV were about 1.2 eV off. The work and the dipole are unchecked. About a fifth of the library was added after this comparison: most of its magnets, ordered alloys and semimetals, every crystal of over 24 atoms, and those with Pr, Nd or a noble gas.", "properties": {"valence offset": {"bar": "missed, with a mean error in a change of 0.92 eV, against a bar of 0.35 and 1.76 for predicting no change", "least_change_taken_as_resolved": "0.95 eV"}, "conduction offset": {"bar": "missed, with a mean error in a change of 0.70 eV, against a bar of 0.35 and 1.42 for predicting no change", "least_change_taken_as_resolved": "0.95 eV"}}}, "known_limit": "Our DFT code often warns that a k-mesh, which is shifted off Γ, lacks the crystal's symmetry. For 107 bulk crystals with that warning, the HSE06 gaps were within 0.1 eV of VASP's. Its effect on the slabs is untested.", "warnings": ["Nothing tests how far the two crystals would react in time, or whether this interface could be grown. Other faces, endings or oxygen contents can give very different values."], "caution": "Some of these results are doubtful; see the notes after them.", "substrate": {"formula": "PtO2", "space_group": "Pnnm", "lattice_lengths_A": [4.501, 4.525, 3.154], "face": "(010)", "cells_in_the_ending": 1, "outer_planes_before_relaxing": "O, Pt at 1.1 Å, O₂ at 2.2 Å (the cut goes through a plane of O₂, and leaves it partly filled, with O)", "on_the_relaxed_bare_face": "each element's outermost atom lies at a depth of 0.0 Å for O and 1.1 Å for Pt", "hse06_gap_eV": 2.11, "r2scan_rvv10_gap_without_spin_orbit_coupling_eV": 0.87, "spin_orbit_coupling_included": true, "bare_ionisation_energy_eV": 8.48, "bare_electron_affinity_eV": 6.36}, "film": {"formula": "La2Hf2O7", "space_group": "Fd-3m", "lattice_lengths_A": [10.736, 10.736, 10.736], "face": "(110)", "cells_in_the_ending": 1, "outer_planes_before_relaxing": "O₂, LaHf at 0.3 Å, O₂ at 0.7 Å, La₂Hf₂O₆ at 2.2 Å (the cut goes through a plane of O₄, and leaves it partly filled, with O₂)", "on_the_relaxed_bare_face": "each element's outermost atom lies at a depth of 0.0 Å for O, 0.2 Å for La and 0.3 Å for Hf", "note": "The lattice lengths are the unstrained crystal's, and the bare levels the strained film's.", "hse06_gap_eV": 5.9, "r2scan_rvv10_gap_without_spin_orbit_coupling_eV": 4.76, "spin_orbit_coupling_included": true, "bare_ionisation_energy_eV": 6.74, "bare_electron_affinity_eV": 0.84}, "fit": "1 cell of La₂Hf₂O₇(110) on 6 of PtO₂(010), with [1-10] along [102], in 85.2 Å² and 290 atoms; the film is strained by +2.7% and +1.8% in the plane and −1.4% along its normal", "values": {"valence_offset_eV": -0.49, "conduction_offset_eV": 3.3, "work_of_separation_J_per_m2": 1.19, "shortest_distance_across_A": 1.97, "interface_dipole_eV": -2.23, "alignment": "straddling (type I), with the lower conduction edge in PtO₂ and the higher valence edge in PtO₂"}, "standard_errors": {}, "definitions": {"valence_offset_eV": "The film's valence edge less the substrate's.", "conduction_offset_eV": "The film's conduction edge less the substrate's.", "work_of_separation_J_per_m2": "The energy to part the interface into two relaxed slabs, with the film still strained.", "shortest_distance_across_A": "The shortest distance between an atom of the substrate and one of the film.", "interface_dipole_eV": "How far joining raises the film's levels against the substrate's, from where a common vacuum level puts them."}, "search": ["the learned potential PET-MAD, with D3's dispersion, relaxed 32 placings, and has a work of separation of 1.28 J/m² for this one", "PtO₂ ends, before relaxing and in one cell of its face, in O, Pt at 1.1 Å, O₂ at 2.2 Å (the cut goes through a plane of O₂, and leaves it partly filled, with O)", "La₂Hf₂O₇ ends, before relaxing and in one cell of its face, in O₂, LaHf at 0.3 Å, O₂ at 0.7 Å, La₂Hf₂O₆ at 2.2 Å (the cut goes through a plane of O₄, and leaves it partly filled, with O₂)"], "other_endings": [], "bonding": "shortest distance across 1.97 Å (O–Pt, the film's atom first); contacts within 1.17 times their covalent radii and 0.7 Å of both atoms' shortest: O–Pt 2.3 per nm² at 1.97–2.02 Å, Hf–O 1.2 per nm² at 2.11 Å, La–O 3.5 per nm² at 2.40–3.01 Å", "structure": {"cell_A": [[6.309, 4.501, 0.0], [-6.309, 9.003, 0.0], [0.0, 0.0, 56.0]], "symbols": "O Pt O O Pt O O Pt O O Pt O O Pt O O Pt O O Pt O O Pt O O Pt O O Pt O O Pt O O Pt O O Pt O O Pt O O Pt O O Pt O O Pt O O Pt O O Pt O O Pt O O Pt O O Pt O O Pt O O Pt O O Pt O O Pt O O Pt O O Pt O O Pt O O Pt O O Pt O O Pt O O Pt O O Pt O O Pt O O Pt O O Pt O O Pt O O Pt O O Pt O O Pt O O Pt O O Pt O O Pt O O Pt O O Pt O O Pt O O Pt O O Pt O O Pt O O Pt O O Pt O O Pt O O Pt O O Pt O O Pt O O Pt O O Pt O O Pt O O Pt O O O La Hf O O La La Hf Hf O O O O O O O O O O La La Hf Hf O O O O La La Hf Hf O O O O O O O O O O La La Hf Hf O O O O La La Hf Hf O O O O O O O O O O La La Hf Hf O O O O La La Hf Hf O O O O O O O O O O La La Hf Hf O O O O La La Hf Hf O O O O O O O O La Hf O O", "substrate_atoms": 180, "positions_from_the_learned_potential_A": [[-3.16, 7.17, 6.82], [-1.58, 6.72, 7.91], [-3.16, 6.11, 8.99], [-1.58, 8.41, 8.96], [3.15, 9.01, 10.12], [-1.58, 5.13, 11.21], [-3.15, 7.39, 11.29], [-1.58, 6.75, 12.37], [-3.15, 6.12, 13.45], [-1.58, 8.37, 13.55], [-3.15, 4.5, 14.63], [-1.58, 5.13, 15.72], [-3.15, 7.38, 15.81], [-1.58, 6.75, 16.89], [-3.15, 6.12, 17.98], [-1.58, 8.37, 18.07], [-3.15, 4.5, 19.16], [-1.58, 5.13, 20.24], [-3.15, 7.38, 20.33], [-1.58, 6.75, 21.42], [-3.15, 6.12, 22.5], [-1.58, 8.37, 22.6], [-3.15, 4.52, 23.67], [-1.57, 5.16, 24.75], [-3.16, 7.39, 24.86], [-1.56, 6.78, 25.93], [-3.12, 6.12, 27.09], [-1.54, 8.35, 27.11], [3.17, 8.92, 28.17], [-1.63, 4.62, 29.4], [3.15, 2.66, 6.82], [-1.58, 11.22, 7.91], [-3.16, 10.61, 8.99], [4.73, 3.91, 8.96], [-3.16, 9.01, 10.12], [-1.58, 9.64, 11.21], [3.15, 2.89, 11.29], [-1.58, 11.25, 12.37], [-3.15, 10.62, 13.45], [4.73, 3.87, 13.55], [-3.15, 9.0, 14.63], [-1.58, 9.63, 15.72], [3.15, 2.88, 15.81], [-1.58, 11.25, 16.89], [-3.15, 10.62, 17.98], [4.73, 3.87, 18.07], [-3.15, 9.0, 19.16], [-1.58, 9.63, 20.24], [3.15, 2.88, 20.33], [-1.58, 11.25, 21.42], [-3.15, 10.62, 22.5], [4.73, 3.87, 22.6], [-3.16, 9.0, 23.68], [-1.58, 9.65, 24.75], [3.17, 2.9, 24.85], [-1.57, 11.25, 25.94], [-3.16, 10.61, 27.0], [4.76, 3.91, 27.0], [-3.08, 8.91, 28.2], [-1.52, 9.23, 29.41], [-0.0, 2.66, 6.82], [1.57, 2.21, 7.91], [-0.0, 1.61, 8.99], [1.58, 3.91, 8.96], [6.31, 4.5, 10.12], [-4.73, 9.64, 11.21], [-0.0, 2.89, 11.29], [1.58, 2.25, 12.37], [0.0, 1.62, 13.45], [1.58, 3.87, 13.55], [0.0, 0.0, 14.63], [-4.73, 9.63, 15.72], [-0.0, 2.88, 15.81], [1.58, 2.25, 16.89], [0.0, 1.62, 17.98], [1.58, 3.87, 18.07], [0.0, 0.0, 19.16], [-4.73, 9.63, 20.24], [-0.0, 2.88, 20.33], [1.58, 2.25, 21.42], [0.0, 1.62, 22.5], [1.58, 3.87, 22.6], [-6.31, 9.0, 23.68], [-4.73, 9.64, 24.74], [0.0, 2.9, 24.83], [1.59, 2.25, 25.9], [0.03, 1.6, 26.96], [1.54, 3.79, 27.12], [-6.28, 8.98, 28.15], [-4.66, 9.51, 29.27], [-0.0, 7.17, 6.82], [1.57, 6.72, 7.91], [-0.0, 6.11, 8.99], [1.58, 8.41, 8.96], [-0.0, 4.5, 10.12], [1.58, 5.13, 11.21], [-0.0, 7.39, 11.29], [1.58, 6.75, 12.37], [-0.0, 6.12, 13.45], [1.58, 8.37, 13.55], [0.0, 4.5, 14.63], [1.58, 5.13, 15.72], [-0.0, 7.38, 15.81], [1.58, 6.75, 16.89], [-0.0, 6.12, 17.98], [1.58, 8.37, 18.07], [0.0, 4.5, 19.16], [1.58, 5.13, 20.24], [-0.0, 7.38, 20.33], [1.58, 6.75, 21.42], [-0.0, 6.12, 22.5], [1.58, 8.37, 22.6], [-0.0, 4.51, 23.68], [1.57, 5.16, 24.76], [-0.02, 7.41, 24.81], [1.56, 6.81, 25.89], [0.02, 6.21, 27.01], [1.58, 8.44, 27.02], [-0.05, 4.33, 28.23], [1.54, 4.97, 29.29], [-0.0, 11.67, 6.82], [1.57, 11.22, 7.91], [-0.0, 10.61, 8.99], [-4.73, 8.41, 8.96], [-0.0, 9.01, 10.12], [1.58, 9.64, 11.21], [-0.0, 11.89, 11.29], [-4.73, 6.75, 12.37], [0.0, 10.62, 13.45], [-4.73, 8.37, 13.55], [0.0, 9.0, 14.63], [1.58, 9.63, 15.72], [0.0, 11.88, 15.81], [-4.73, 6.75, 16.89], [0.0, 10.62, 17.98], [-4.73, 8.37, 18.07], [0.0, 9.0, 19.16], [1.58, 9.63, 20.24], [0.0, 11.88, 20.33], [-4.73, 6.75, 21.42], [0.0, 10.62, 22.5], [-4.73, 8.37, 22.6], [-0.01, 9.02, 23.67], [1.58, 9.67, 24.73], [0.02, 11.9, 24.87], [-4.72, 6.74, 25.95], [0.0, 10.63, 27.09], [-4.68, 8.31, 27.13], [0.05, 8.94, 28.2], [1.63, 9.4, 29.3], [3.15, 7.17, 6.82], [4.73, 6.72, 7.91], [3.15, 6.11, 8.99], [-1.58, 3.91, 8.96], [3.15, 4.5, 10.12], [4.73, 5.13, 11.21], [3.15, 7.39, 11.29], [-1.58, 2.25, 12.37], [3.15, 6.12, 13.45], [-1.58, 3.87, 13.55], [3.15, 4.5, 14.63], [4.73, 5.13, 15.72], [3.15, 7.38, 15.81], [-1.58, 2.25, 16.89], [3.15, 6.12, 17.98], [-1.58, 3.87, 18.07], [3.15, 4.5, 19.16], [4.73, 5.13, 20.24], [3.15, 7.38, 20.33], [-1.58, 2.25, 21.42], [3.15, 6.12, 22.5], [-1.58, 3.87, 22.6], [3.15, 4.51, 23.67], [4.73, 5.16, 24.72], [3.17, 7.41, 24.82], [-1.58, 2.26, 25.9], [3.1, 6.19, 26.98], [-1.57, 3.82, 27.08], [3.14, 4.5, 28.08], [4.71, 5.43, 28.89], [-5.92, 8.87, 49.18], [-2.29, 11.31, 49.18], [1.14, 2.11, 48.96], [4.63, 4.2, 48.85], [2.6, 4.65, 48.63], [-1.28, 1.87, 48.62], [-1.77, 9.99, 47.25], [-4.86, 7.73, 47.17], [1.59, 5.36, 47.04], [-1.72, 3.03, 47.01], [-4.24, 10.13, 47.17], [0.52, 10.14, 47.07], [2.58, 7.15, 47.02], [0.26, 3.72, 47.28], [5.06, 3.66, 47.05], [-2.45, 7.62, 47.14], [2.49, 4.49, 45.54], [0.28, 6.4, 45.78], [-2.24, 4.62, 45.78], [-1.19, 1.87, 45.53], [1.4, 8.83, 45.46], [1.5, 2.0, 45.17], [4.62, 4.28, 45.17], [-1.79, 6.69, 45.41], [-5.97, 8.68, 44.9], [-3.82, 6.83, 44.91], [-1.24, 8.63, 44.89], [-2.27, 11.32, 44.9], [-1.75, 3.23, 43.4], [1.41, 5.48, 43.4], [-4.9, 7.73, 43.4], [-1.74, 9.98, 43.4], [2.2, 7.71, 43.4], [0.61, 3.25, 43.4], [-3.82, 9.57, 43.39], [0.33, 10.4, 43.4], [-1.24, 5.88, 43.4], [4.05, 5.09, 43.4], [-3.82, 6.81, 41.86], [-5.98, 8.65, 41.87], [-2.24, 11.32, 41.87], [-1.25, 8.64, 41.86], [1.41, 2.11, 41.53], [1.41, 8.86, 41.52], [-1.74, 6.61, 41.53], [4.56, 4.36, 41.53], [0.33, 6.4, 41.19], [2.49, 4.56, 41.19], [-1.25, 1.89, 41.19], [-2.24, 4.57, 41.19], [-1.75, 9.98, 39.66], [-4.9, 7.73, 39.66], [1.41, 5.48, 39.66], [-1.74, 3.23, 39.65], [-4.1, 9.96, 39.66], [0.61, 10.0, 39.66], [2.49, 7.32, 39.65], [0.33, 3.65, 39.66], [5.07, 3.63, 39.66], [-2.25, 7.34, 39.66], [2.49, 4.56, 38.12], [0.32, 6.4, 38.13], [-2.24, 4.57, 38.12], [-1.25, 1.89, 38.12], [1.41, 8.86, 37.79], [1.41, 2.11, 37.78], [4.57, 4.35, 37.78], [-1.75, 6.61, 37.79], [-5.98, 8.66, 37.45], [-3.82, 6.81, 37.45], [-1.25, 8.64, 37.45], [-2.24, 11.32, 37.45], [-1.77, 3.11, 35.92], [1.21, 5.53, 35.94], [-4.91, 7.69, 35.9], [-1.72, 9.97, 35.89], [2.18, 7.73, 35.93], [0.59, 3.19, 35.94], [-3.8, 9.54, 35.92], [0.32, 10.4, 35.95], [-1.26, 5.95, 35.89], [4.19, 5.07, 35.92], [-3.81, 6.8, 34.41], [-6.07, 8.77, 34.59], [-2.3, 11.36, 34.42], [-1.29, 8.69, 34.33], [1.49, 1.81, 34.08], [1.52, 8.92, 33.85], [-1.81, 6.67, 33.91], [4.57, 4.27, 34.04], [0.33, 6.52, 33.69], [2.38, 4.71, 34.08], [-1.23, 1.97, 33.8], [-2.25, 4.62, 33.62], [-1.65, 9.68, 32.0], [-4.78, 7.58, 31.55], [1.59, 5.48, 32.45], [-1.67, 3.12, 32.27], [-4.07, 9.99, 32.09], [0.62, 10.04, 32.18], [2.64, 7.21, 32.15], [0.16, 4.08, 31.98], [-0.79, 12.5, 32.29], [-2.36, 7.46, 32.11], [2.98, 4.18, 31.72], [-0.87, 1.65, 31.15], [1.37, 2.63, 30.37], [4.67, 4.29, 30.65], [-0.08, 12.23, 29.72], [3.48, 3.06, 29.4]], "relaxed_positions_A": [[-3.16, 7.17, 6.82], [-1.58, 6.72, 7.91], [-3.16, 6.11, 8.99], [-1.58, 8.41, 8.96], [3.15, 9.01, 10.12], [-1.58, 5.13, 11.21], [-3.15, 7.39, 11.29], [-1.58, 6.75, 12.37], [-3.15, 6.12, 13.45], [-1.58, 8.37, 13.55], [-3.15, 4.5, 14.63], [-1.58, 5.13, 15.72], [-3.15, 7.38, 15.81], [-1.58, 6.75, 16.89], [-3.15, 6.12, 17.98], [-1.58, 8.37, 18.07], [-3.15, 4.5, 19.16], [-1.58, 5.13, 20.24], [-3.15, 7.38, 20.33], [-1.58, 6.75, 21.42], [-3.15, 6.12, 22.5], [-1.58, 8.37, 22.6], [-3.15, 4.51, 23.67], [-1.58, 5.15, 24.76], [-3.15, 7.41, 24.89], [-1.56, 6.78, 25.94], [-3.13, 6.13, 27.07], [-1.52, 8.37, 27.13], [3.14, 8.9, 28.21], [-1.58, 4.77, 29.32], [3.15, 2.66, 6.82], [-1.58, 11.22, 7.91], [-3.16, 10.61, 8.99], [4.73, 3.91, 8.96], [-3.16, 9.01, 10.12], [-1.58, 9.64, 11.21], [3.15, 2.89, 11.29], [-1.58, 11.25, 12.37], [-3.15, 10.62, 13.45], [4.73, 3.87, 13.55], [-3.15, 9.0, 14.63], [-1.58, 9.63, 15.72], [3.15, 2.88, 15.81], [-1.58, 11.25, 16.89], [-3.15, 10.62, 17.98], [4.73, 3.87, 18.07], [-3.15, 9.0, 19.16], [-1.58, 9.63, 20.24], [3.15, 2.88, 20.33], [-1.58, 11.25, 21.42], [-3.15, 10.62, 22.5], [4.73, 3.87, 22.6], [-3.15, 9.0, 23.68], [-1.58, 9.65, 24.75], [3.17, 2.89, 24.85], [-1.56, 11.26, 25.94], [-3.17, 10.61, 27.0], [4.78, 3.87, 27.09], [-3.06, 9.01, 28.21], [-1.55, 9.28, 29.42], [-0.0, 2.66, 6.82], [1.57, 2.21, 7.91], [-0.0, 1.61, 8.99], [1.58, 3.91, 8.96], [6.31, 4.5, 10.12], [-4.73, 9.64, 11.21], [-0.0, 2.89, 11.29], [1.58, 2.25, 12.37], [0.0, 1.62, 13.45], [1.58, 3.87, 13.55], [0.0, 0.0, 14.63], [-4.73, 9.63, 15.72], [0.0, 2.88, 15.81], [1.58, 2.25, 16.89], [0.0, 1.62, 17.98], [1.58, 3.87, 18.07], [0.0, 0.0, 19.16], [-4.73, 9.63, 20.24], [0.0, 2.88, 20.33], [1.58, 2.25, 21.42], [0.0, 1.62, 22.5], [1.58, 3.87, 22.6], [-6.31, 8.99, 23.68], [-4.73, 9.62, 24.74], [-0.0, 2.89, 24.83], [1.58, 2.23, 25.9], [0.01, 1.57, 26.94], [1.56, 3.75, 27.14], [-6.26, 9.0, 28.22], [-4.64, 9.7, 29.23], [-0.0, 7.17, 6.82], [1.57, 6.72, 7.91], [-0.0, 6.11, 8.99], [1.58, 8.41, 8.96], [-0.0, 4.5, 10.12], [1.58, 5.13, 11.21], [-0.0, 7.39, 11.29], [1.58, 6.75, 12.37], [0.0, 6.12, 13.45], [1.58, 8.37, 13.55], [0.0, 4.5, 14.63], [1.58, 5.13, 15.72], [0.0, 7.38, 15.81], [1.58, 6.75, 16.89], [0.0, 6.12, 17.98], [1.58, 8.37, 18.07], [0.0, 4.5, 19.16], [1.58, 5.13, 20.24], [0.0, 7.38, 20.33], [1.58, 6.75, 21.42], [0.0, 6.12, 22.5], [1.58, 8.37, 22.6], [-0.0, 4.5, 23.67], [1.57, 5.14, 24.76], [-0.01, 7.41, 24.83], [1.57, 6.79, 25.9], [0.03, 6.18, 27.02], [1.58, 8.4, 27.07], [-0.07, 4.45, 28.13], [1.51, 5.02, 29.21], [-0.0, 11.67, 6.82], [1.57, 11.22, 7.91], [-0.0, 10.61, 8.99], [-4.73, 8.41, 8.96], [-0.0, 9.01, 10.12], [1.58, 9.64, 11.21], [-0.0, 11.89, 11.29], [-4.73, 6.75, 12.37], [0.0, 10.62, 13.45], [-4.73, 8.37, 13.55], [0.0, 9.0, 14.63], [1.58, 9.63, 15.72], [0.0, 11.88, 15.81], [-4.73, 6.75, 16.89], [0.0, 10.62, 17.98], [-4.73, 8.37, 18.07], [0.0, 9.0, 19.16], [1.58, 9.63, 20.24], [0.0, 11.88, 20.33], [-4.73, 6.75, 21.42], [0.0, 10.62, 22.5], [-4.73, 8.37, 22.6], [-0.0, 9.01, 23.67], [1.58, 9.67, 24.74], [0.02, 11.9, 24.89], [-4.72, 6.76, 25.97], [0.0, 10.63, 27.06], [-4.68, 8.33, 27.19], [0.05, 8.9, 28.26], [1.62, 9.26, 29.36], [3.15, 7.17, 6.82], [4.73, 6.72, 7.91], [3.15, 6.11, 8.99], [-1.58, 3.91, 8.96], [3.15, 4.5, 10.12], [4.73, 5.13, 11.21], [3.15, 7.39, 11.29], [-1.58, 2.25, 12.37], [3.15, 6.12, 13.45], [-1.58, 3.87, 13.55], [3.15, 4.5, 14.63], [4.73, 5.13, 15.72], [3.15, 7.38, 15.81], [-1.58, 2.25, 16.89], [3.15, 6.12, 17.98], [-1.58, 3.87, 18.07], [3.15, 4.5, 19.16], [4.73, 5.13, 20.24], [3.15, 7.38, 20.33], [-1.58, 2.25, 21.42], [3.15, 6.12, 22.5], [-1.58, 3.87, 22.6], [3.15, 4.5, 23.67], [4.73, 5.13, 24.74], [3.15, 7.4, 24.82], [-1.59, 2.24, 25.89], [3.12, 6.13, 26.95], [-1.63, 3.8, 27.09], [3.15, 4.48, 28.1], [4.69, 5.43, 28.94], [-5.85, 8.86, 49.41], [-2.22, 11.3, 49.41], [1.21, 2.1, 49.19], [4.7, 4.2, 49.08], [2.67, 4.64, 48.86], [-1.21, 1.86, 48.85], [-1.7, 9.98, 47.49], [-4.79, 7.73, 47.41], [1.66, 5.35, 47.28], [-1.65, 3.03, 47.25], [-4.18, 10.13, 47.41], [0.59, 10.13, 47.3], [2.65, 7.15, 47.26], [0.33, 3.72, 47.52], [5.13, 3.65, 47.28], [-2.38, 7.61, 47.38], [2.56, 4.48, 45.77], [0.35, 6.39, 46.02], [-2.17, 4.61, 46.01], [-1.13, 1.86, 45.76], [1.47, 8.82, 45.7], [1.57, 1.99, 45.4], [4.69, 4.27, 45.4], [-1.72, 6.68, 45.65], [-5.9, 8.67, 45.14], [-3.75, 6.82, 45.15], [-1.17, 8.62, 45.12], [-2.2, 11.32, 45.14], [-1.68, 3.23, 43.63], [1.48, 5.48, 43.63], [-4.83, 7.73, 43.63], [-1.67, 9.97, 43.63], [2.27, 7.71, 43.63], [0.68, 3.25, 43.63], [-3.75, 9.56, 43.63], [0.4, 10.39, 43.64], [-1.17, 5.87, 43.63], [4.12, 5.08, 43.63], [-3.75, 6.8, 42.1], [-5.92, 8.64, 42.1], [-2.17, 11.32, 42.1], [-1.18, 8.64, 42.1], [1.48, 2.1, 41.76], [1.48, 8.85, 41.76], [-1.67, 6.6, 41.76], [4.63, 4.35, 41.76], [0.4, 6.4, 41.42], [2.56, 4.55, 41.42], [-1.18, 1.88, 41.42], [-2.17, 4.57, 41.42], [-1.68, 9.98, 39.89], [-4.83, 7.73, 39.89], [1.48, 5.48, 39.89], [-1.67, 3.22, 39.89], [-4.04, 9.96, 39.89], [0.68, 10.0, 39.89], [2.56, 7.31, 39.89], [0.4, 3.64, 39.89], [5.14, 3.62, 39.89], [-2.19, 7.33, 39.89], [2.56, 4.55, 38.36], [0.39, 6.39, 38.36], [-2.17, 4.56, 38.36], [-1.18, 1.88, 38.36], [1.48, 8.85, 38.02], [1.48, 2.1, 38.02], [4.63, 4.35, 38.02], [-1.68, 6.6, 38.02], [-5.91, 8.65, 37.68], [-3.75, 6.8, 37.68], [-1.18, 8.63, 37.68], [-2.17, 11.32, 37.68], [-1.68, 3.26, 36.19], [1.4, 5.51, 36.2], [-4.83, 7.69, 36.15], [-1.65, 9.96, 36.16], [2.28, 7.72, 36.14], [0.68, 3.23, 36.15], [-3.74, 9.54, 36.14], [0.38, 10.41, 36.17], [-1.2, 5.92, 36.11], [4.19, 5.04, 36.14], [-3.75, 6.79, 34.64], [-5.93, 8.68, 34.66], [-2.2, 11.33, 34.64], [-1.22, 8.68, 34.58], [1.57, 1.91, 34.36], [1.55, 8.9, 34.12], [-1.75, 6.67, 34.15], [4.67, 4.28, 34.33], [0.38, 6.53, 33.93], [2.47, 4.58, 34.16], [-1.13, 1.93, 34.04], [-2.19, 4.61, 33.86], [-1.64, 9.8, 32.38], [-4.81, 7.68, 32.11], [1.6, 5.5, 32.66], [-1.63, 3.09, 32.55], [-4.07, 10.15, 32.27], [0.64, 10.11, 32.46], [2.68, 7.22, 32.42], [0.15, 4.1, 32.18], [-1.02, 12.48, 32.44], [-2.38, 7.54, 32.38], [2.82, 4.37, 31.54], [-0.89, 1.69, 31.26], [1.38, 2.68, 30.56], [4.67, 4.35, 30.75], [0.01, 12.38, 29.9], [3.5, 3.06, 29.42]], "largest_force_eV_per_A": 0.118}, "notes_on_the_results": {"warnings": ["Alone, the slab of PtO₂ has states deep in its gap, as a face that isn't fully reconstructed does. Its bare levels, the dipole and the work may therefore be far from a real surface's, and so may the line-up where the crystals hardly bond.", "In the slab of La₂Hf₂O₇, the elements' potentials have shifted from the bulk's by amounts that differ by 0.25 eV, and their mean places its edges.", "La₂Hf₂O₇'s bare levels, and so the dipole, are those of its partly filled plane, and may be far from a real surface's. So may the line-up, where the crystals hardly bond.", "The joined cell has next to no gap in r²SCAN, so the offsets depend on how the states there are filled.", "The joined cell has rearranged, moving an atom of O in La₂Hf₂O₇ by 1.3 Å, and another search could end elsewhere."]}, "run_times": ["structure search with the learned potential PET-MAD and D3 (290 atoms): 949 s on 16 vCPUs (Intel Xeon).", "r²SCAN+rVV10 potentials and edges of a bulk crystal in our DFT code, 2 runs (6 to 22 atoms): 5 to 9 s each on 16 vCPUs (AMD EPYC).", "HSE06 band edges of a bulk crystal in our DFT code (6 atoms): 6 s on 16 vCPUs (AMD EPYC).", "HSE06 band edges of a bulk crystal in our DFT code (22 atoms): 20 s on 60 vCPUs (AMD EPYC).", "r²SCAN+rVV10 relaxation of a slab in our DFT code, 3 runs (110 to 290 atoms): 124 to 3,144 s each on 16 vCPUs (AMD EPYC, Intel Xeon).", "r²SCAN+rVV10 single point of a slab in our DFT code, 3 runs (110 to 290 atoms): 101 to 595 s each on 16 vCPUs (AMD EPYC, Intel Xeon)."]}